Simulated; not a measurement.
{"series": "Adsorption of the compounds MCl5 on fluorinated rutile TiO₂(110), with 5.2 terminal F and 5.2 bridging F per nm²", "what_changes": "the central atom M", "about": "These values are gathered from the members' own records, and the series may have further members that aren't given here. A pair of members is compared in the methods that have both. The methods disagree on it if two put it in opposite orders, each by more than any stated margin, and it's otherwise too close to tell if one is within that margin. Signs are counted likewise. A percentage is null where the mean size is within the margin. Agreement between methods doesn't show that they're right.", "quantities": [{"quantity": "adsorption energy, in eV", "methods_and_checks": ["Plane-wave PAW DFT, with one adsorbate in a periodic slab's cell. A learned potential proposed the poses, r²SCAN+rVV10 relaxed the best, and the other functionals took its lowest structure, which they relaxed again on metals and left as it was elsewhere, so another form may be lower in them. Each value is for the lowest structure found in which the adsorbate stays whole, counted from the clean slab and the free adsorbate, and is negative for binding. A member that reacted in every start, or in effect in its lowest structure, is missing. Reactions weren't searched for and no barrier was calculated, so a member with no remark on a lower product may be only metastable too. Members can also differ in their cell, as each one's coverage shows, and unlike surfaces in their slab's thickness and in how fully they're ended."], "members": [{"member": "MoCl5", "note": "0.9 per nm²; Mo bonded to the surface's F at 2.20 Å; counted from a metastable form of the clean slab; its class is unchecked against measurements; its own record has a doubt", "r²SCAN+rVV10": -0.71, "rev-vdW-DF2": -0.67, "RPBE-D3": -0.64, "HSE06-D3": -0.61}, {"member": "TaCl5", "note": "0.9 per nm²; Ta bonded to the surface's F at 2.27 Å; counted from a metastable form of the clean slab; its class is unchecked against measurements", "r²SCAN+rVV10": -0.74, "rev-vdW-DF2": -0.48, "RPBE-D3": -0.48, "HSE06-D3": -0.92, "ωB97M-V": -0.77}, {"member": "WCl5", "note": "0.9 per nm²; W bonded to the surface's F at 2.01 Å; counted from a metastable form of the clean slab; this state may have a partly filled band, so its energy may depend more than usual on the coverage; its class is unchecked against measurements; its own record has a doubt", "r²SCAN+rVV10": -1.24, "rev-vdW-DF2": -1.28, "RPBE-D3": -1.23, "HSE06-D3": -0.97}], "agreement": {"margin": 0.05, "all methods": {"on_each_member's_sign": {"agree": 3, "disagree": 0}, "on_each_pair's_order": {"agree": 1, "disagree": 1, "too_close_to_tell": 1}}, "rev-vdW-DF2 against r²SCAN+rVV10": {"on_each_member's_sign": {"agree": 3, "disagree": 0}, "on_each_pair's_order": {"agree": 2, "disagree": 0, "too_close_to_tell": 1}, "mean_difference": 0.0867, "mean_absolute_difference_as_percent_of_the_mean_size": 12.6, "mean_absolute_difference_in_changes_between_members_as_percent_of_their_mean_size": 56.6}, "RPBE-D3 against r²SCAN+rVV10": {"on_each_member's_sign": {"agree": 3, "disagree": 0}, "on_each_pair's_order": {"agree": 2, "disagree": 0, "too_close_to_tell": 1}, "mean_difference": 0.113, "mean_absolute_difference_as_percent_of_the_mean_size": 12.6, "mean_absolute_difference_in_changes_between_members_as_percent_of_their_mean_size": 47.2}, "HSE06-D3 against r²SCAN+rVV10": {"on_each_member's_sign": {"agree": 3, "disagree": 0}, "on_each_pair's_order": {"agree": 1, "disagree": 0, "too_close_to_tell": 2}, "mean_difference": 0.0633, "mean_absolute_difference_as_percent_of_the_mean_size": 20.4, "mean_absolute_difference_in_changes_between_members_as_percent_of_their_mean_size": 84.9}}}]}